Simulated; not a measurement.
{"material": "P6₃/mmc Pm(0001) on R-3c AlF₃(0001)", "family": "metals on semiconductors and insulators", "design": {"substrate": "AlF3", "film": "Pm", "fit": 1}, "method": "One abrupt interface between two stoichiometric slabs in vacuum, at 0 K, with the film strained to the substrate. Indices are on the axes of each space group's standard setting. Each crystal was relaxed beforehand in r²SCAN+rVV10 in VASP. The learned potential PET-MAD ranked its faces and endings, and with D3 chose the arrangement, and but for magnetic metals and some other magnets set the film's thinning and inner displacements and each slab's far face, which DFT holds as they are. r²SCAN+rVV10 in our DFT code (PAW, 480 eV, dipole correction) relaxed up to 6 Å on each side of the interface, and the same atoms of each slab alone, for up to three pairs of endings. The values are those of the pair with the highest work of separation less the cost of its two cuts, which is the potential's less what the bare slabs gain in DFT. Band edges are those of the unstrained bulk crystals in HSE06, plus any spin–orbit shift from r²SCAN in VASP, lined up by the atoms' potentials in each slab's middle, and followed to the interface along any field there.", "check_against_measurements": {"summary": "The barriers were compared with published measurements on 249 pairs, whatever face was measured and with a pair's two barriers related by its measured gap, and were 0.45 eV off for electrons and 0.53 for holes (root mean square), with the largest misses on wide gaps. Their differences between two substrates under one metal beat predicting none, though for electrons only narrowly without the gaps of over 5 eV, but those between two metals on one substrate didn't: they were 0.44 eV off against 0.38, though 70% of those measured at 0.2 eV or more had the right sign. The works were compared with those of 62 pairs, mostly from liquid drops on ceramics or glass and then raised by 28% (the median by which the solid metals' calculated surface energies exceed their liquids' measured surface tensions), and were 0.76 J/m² too high on average, most of all on nitrides, SiC and diamond, and their differences were worse than predicting none (1.04 against 0.54 J/m²). The dipole is unchecked. Where two metals' barriers were calculated to differ by 0.65 eV or more, the measured difference was typically a third of that, so a ranking of metals is the calculation's, and may not hold in real contacts. The 25 electron barriers that were calculated at 0.6 eV or less, with 1.5 eV or more for holes, were 0.5 eV too low on average. About a fifth of the library was added after this comparison: most of its magnets, ordered alloys and semimetals, every crystal of over 24 atoms, and those with Pr, Nd or a noble gas. Eleven electron barriers with those metals, seven of them Cr's, were then 0.77 eV off, or 0.43 without Cr on BN, which was 2.2 eV too low. Three more were stopped unfinished.", "properties": {"electron barrier": {"bar": "missed, with an error in a change of substrate of 0.63 eV, against a bar of 0.40 and 1.31 for predicting no change", "least_change_taken_as_resolved": "0.65 eV"}, "hole barrier": {"bar": "missed, with an error in a change of substrate of 0.80 eV, against a bar of 0.40 and 1.71 for predicting no change", "least_change_taken_as_resolved": "0.8 eV"}}, "failed": {"a barrier's change between two metals on one substrate": "an error of 0.44 eV, against a bar of 0.40 and 0.38 for predicting no change", "work of separation": "an error in a change of 1.04 J/m², against a bar of 0.45 and 0.54 for predicting no change"}}, "known_limit": "Against measurements of liquid metals on crystals with a gap, this method's works of separation did worse than predicting no change. They are those of ideal, clean faces, and can be many times the measured ones, above all on diamond, SiC and nitrides. Our DFT code often warns that a k-mesh, which is shifted off Γ, lacks the crystal's symmetry. For 107 bulk crystals with that warning, the HSE06 gaps were within 0.1 eV of VASP's. Its effect on the slabs is untested.", "warnings": ["The 4f electrons of Pm are held in the core, as for a trivalent atom, by pslibrary's PAW files with an added f projector that was set by agreement with VASP.", "Nothing tests how far the two crystals would react in time, or whether this interface could be grown. Other faces, endings or oxygen contents can give very different values."], "caution": "Some of these results are doubtful; see the notes after them.", "substrate": {"formula": "AlF3", "space_group": "R-3c", "lattice_lengths_A": [4.795, 4.795, 12.48], "face": "(0001)", "cells_in_the_ending": 2, "outer_planes_before_relaxing": "F₃, Al₂ at 1.0 Å, F₆ at 2.1 Å", "on_the_relaxed_bare_face": "each element's outermost atom lies at a depth of 0.0 Å for F and 1.4 Å for Al", "hse06_gap_eV": 10.75, "r2scan_rvv10_gap_without_spin_orbit_coupling_eV": 9.22, "spin_orbit_coupling_included": false, "bare_ionisation_energy_eV": 14.51, "bare_electron_affinity_eV": 3.77}, "film": {"formula": "Pm", "space_group": "P6_3/mmc", "lattice_lengths_A": [3.66, 3.66, 11.747], "face": "(0001)", "cells_in_the_ending": 1, "outer_planes_before_relaxing": "Pm, Pm at 2.9 Å", "note": "The lattice lengths are the unstrained crystal's, and the bare levels the strained film's.", "bare_work_function_eV": 3.38}, "fit": "7 cells of Pm(0001) on 4 of AlF₃(0001), with [1-540] along [1-210], in 79.7 Å² and 172 atoms; the film is strained by −1.0% and −1.0% in the plane and +1.4% along its normal", "values": {"electron_barrier_eV": 2.16, "hole_barrier_eV": 8.58, "work_of_separation_J_per_m2": 1.7, "shortest_distance_across_A": 2.31, "interface_dipole_eV": -2.55}, "standard_errors": {"work_of_separation_J_per_m2": 0.08, "electron_barrier_eV": 0.17, "hole_barrier_eV": 0.17, "interface_dipole_eV": 0.61}, "definitions": {"electron_barrier_eV": "The substrate's conduction edge less the Fermi level.", "hole_barrier_eV": "The Fermi level less the substrate's valence edge.", "work_of_separation_J_per_m2": "The energy to part the interface into two relaxed slabs, with the film still strained.", "shortest_distance_across_A": "The shortest distance between an atom of the substrate and one of the film.", "interface_dipole_eV": "How far joining raises the film's levels against the substrate's, from where a common vacuum level puts them.", "standard_errors": "Rough allowances for tied endings, a field in a slab, charge in r²SCAN's bands or a semimetal's gap on the k-mesh. They aren't statistical, and leave out the method's own error."}, "search": ["the learned potential PET-MAD, with D3's dispersion, relaxed 64 placings of 2 pairs of endings, and has a work of separation of 1.68 J/m² for this one", "AlF₃(0001) is made neutral by a partly filled outer plane, and ends, before relaxing and in 2 cells of its face, in F₃, Al₂ at 1.0 Å, F₆ at 2.1 Å", "Pm ends, before relaxing and in one cell of its face, in Pm, Pm at 2.9 Å", "the potential has no spin, and was given La in place of Pm"], "other_endings": ["in the same DFT with AlF₃ ending in F, Al at 1.0 Å, F₅ at 2.1 Å, which ranks 0.12 J/m² behind: electron barrier 1.82 eV, hole barrier 8.92 eV, dipole −1.33 eV and work of separation 1.54 J/m², with a bare ionisation energy of 13.63 eV for AlF₃ and Pm–F nearest across (its joined cell's furthest atom, of F, moved 2.61 Å; less sure, for a rearranged joined cell, a rearranged bare slab, the start of a reaction or of mixing and a slab that may have changed form)", "another pair of endings ties with the first, in this ranking or in the potential's alone, so its values could have come first"], "bonding": "shortest distance across 2.31 Å (Pm–F, the film's atom first); contacts within 1.17 times their covalent radii and 0.7 Å of both atoms' shortest: Pm–F 18.8 per nm² at 2.31–2.85 Å", "structure": {"cell_A": [[-9.59, 0.0, 0.0], [4.795, -8.305, 0.0], [0.0, 0.0, 43.2]], "symbols": "F F F Al Al F F F F F F Al Al F F F F F F Al Al F F F F F F Al Al F F F F F F Al Al F F F F F F Al Al F F F F F F Al Al F F F F F F Al Al F F F F F F Al Al F F F F F F Al Al F F F F F F Al Al F F F F F F Al Al F F F F F F Al Al F F F F F F Al Al F F F F F F Al Al F F F F F F Al Al F F F F F F Al Al F F F F F F Al Al F F F Pm Pm Pm Pm Pm Pm Pm Pm Pm Pm Pm Pm Pm Pm Pm Pm Pm Pm Pm Pm Pm Pm Pm Pm Pm Pm Pm Pm", "substrate_atoms": 144, "positions_from_the_learned_potential_A": [[-4.76, -2.75, 6.65], [-1.06, -4.08, 7.25], [0.32, -1.86, 6.86], [-4.78, -2.74, 8.26], [-0.17, -2.9, 8.03], [-1.51, -2.47, 9.15], [0.56, -4.13, 9.18], [-1.46, -5.79, 9.21], [-3.9, -6.66, 9.06], [-4.33, -4.22, 9.05], [0.88, -1.7, 9.23], [-2.36, -1.34, 10.21], [-4.87, -5.57, 10.19], [-0.95, -4.41, 11.25], [-2.9, -2.76, 11.23], [-0.93, -1.12, 11.27], [-5.74, -4.39, 11.23], [-5.27, -6.93, 11.27], [-3.38, -5.26, 11.2], [-2.41, -4.15, 12.28], [-9.58, -0.0, 12.3], [0.96, -3.88, 13.33], [0.48, -1.38, 13.33], [-1.44, -3.04, 13.33], [-3.84, -3.88, 13.33], [-1.91, -5.54, 13.33], [-3.84, -7.19, 13.33], [0.0, -2.77, 14.37], [-4.8, -2.77, 14.37], [-0.96, -1.66, 15.41], [-0.48, -4.15, 15.41], [1.44, -2.5, 15.41], [-3.35, -5.81, 15.41], [-5.28, -4.15, 15.41], [-3.35, -2.5, 15.41], [-2.4, -1.38, 16.45], [-4.8, -5.54, 16.45], [-6.24, -5.26, 17.49], [-4.31, -6.92, 17.49], [0.96, -4.43, 17.49], [-1.44, -5.26, 17.49], [-1.91, -2.77, 17.49], [-3.84, -4.43, 17.49], [0.0, -0.0, 18.53], [-2.4, -4.15, 18.53], [1.44, -3.04, 19.57], [-0.48, -1.38, 19.57], [-5.75, -3.88, 19.57], [-3.35, -3.04, 19.57], [-2.88, -5.54, 19.57], [-0.96, -3.88, 19.57], [0.0, -2.77, 20.58], [-4.79, -2.76, 20.58], [-3.86, -6.7, 21.64], [-4.27, -4.15, 21.62], [0.94, -1.66, 21.67], [-1.42, -2.5, 21.7], [0.49, -4.15, 21.68], [-1.49, -5.78, 21.68], [-4.82, -5.54, 22.59], [-2.37, -1.36, 22.68], [-5.67, -4.37, 23.67], [-5.35, -6.85, 23.74], [-3.37, -5.29, 23.68], [-0.85, -4.43, 23.86], [-2.99, -2.79, 23.67], [-0.99, -1.14, 23.87], [-7.13, -4.26, 24.72], [-2.42, -4.17, 24.6], [-2.29, -5.43, 25.84], [0.54, -2.6, 26.3], [-2.11, -3.05, 25.92], [-2.36, -6.9, 6.65], [1.33, -8.23, 7.25], [2.72, -6.01, 6.86], [-2.38, -6.89, 8.26], [2.22, -7.05, 8.03], [0.88, -6.62, 9.15], [2.95, -8.28, 9.18], [-3.86, -1.64, 9.21], [-6.3, -2.5, 9.06], [-6.73, -0.06, 9.05], [3.28, -5.86, 9.23], [0.04, -5.49, 10.21], [-7.27, -1.41, 10.19], [-3.35, -0.26, 11.25], [-0.5, -6.91, 11.23], [1.46, -5.27, 11.27], [-8.13, -0.23, 11.23], [-7.67, -2.78, 11.27], [-5.78, -1.11, 11.2], [-0.01, -8.3, 12.28], [-7.18, -4.15, 12.3], [3.35, -8.03, 13.33], [2.88, -5.54, 13.33], [0.96, -7.19, 13.33], [-1.44, -8.03, 13.33], [-4.31, -1.38, 13.33], [-6.24, -3.04, 13.33], [2.4, -6.92, 14.37], [-2.4, -6.92, 14.37], [1.44, -5.81, 15.41], [-2.88, -0.0, 15.41], [3.84, -6.65, 15.41], [-5.75, -1.66, 15.41], [-7.68, -0.0, 15.41], [-0.96, -6.65, 15.41], [-0.0, -5.54, 16.45], [-7.19, -1.38, 16.45], [-8.63, -1.11, 17.49], [-6.71, -2.77, 17.49], [-1.44, -0.27, 17.49], [-3.84, -1.11, 17.49], [0.48, -6.92, 17.49], [-6.24, -0.27, 17.49], [2.4, -4.15, 18.53], [-4.8, -0.0, 18.53], [3.84, -7.19, 19.57], [1.91, -5.54, 19.57], [-3.35, -8.03, 19.57], [-0.96, -7.19, 19.57], [-5.28, -1.38, 19.57], [1.44, -8.03, 19.57], [2.4, -6.93, 20.56], [-2.4, -6.93, 20.57], [-6.22, -2.51, 21.69], [-1.89, -8.3, 21.67], [3.31, -5.78, 21.63], [0.93, -6.7, 21.62], [2.91, -8.27, 21.7], [-3.84, -1.61, 21.68], [-7.21, -1.39, 22.67], [0.01, -5.58, 22.62], [-8.12, -0.23, 23.75], [-7.7, -2.76, 23.8], [-5.81, -1.12, 23.83], [-3.31, -0.26, 23.86], [-0.52, -6.97, 23.67], [1.45, -5.4, 23.71], [-4.74, -8.19, 24.82], [-4.78, -0.0, 24.74], [-4.69, -1.24, 26.02], [2.23, -7.95, 26.6], [-0.2, -7.12, 26.04], [-1.66, -3.54, 36.55], [-3.02, -1.95, 33.64], [-1.46, -2.67, 30.31], [-3.54, -3.71, 28.12], [-8.51, -1.17, 36.55], [4.51, -7.88, 33.64], [-8.01, -0.46, 30.32], [-0.91, -1.15, 27.58], [1.76, -4.73, 36.55], [0.4, -3.14, 33.64], [1.94, -4.15, 30.23], [-0.03, -4.77, 27.0], [-0.98, -7.1, 36.55], [-2.34, -5.51, 33.64], [-0.64, -6.02, 30.42], [-3.09, -7.12, 27.77], [-5.09, -2.35, 36.55], [-6.45, -0.76, 33.64], [-4.89, -1.57, 30.86], [-6.83, -2.15, 27.2], [-4.4, -5.91, 36.55], [-5.76, -4.32, 33.64], [-4.16, -5.16, 30.82], [3.38, -5.89, 27.48], [2.45, -8.29, 36.55], [1.09, -6.69, 33.64], [3.11, -7.43, 30.83], [0.52, -8.13, 28.43]], "relaxed_positions_A": [[-4.76, -2.75, 6.65], [-1.06, -4.08, 7.25], [0.32, -1.86, 6.86], [-4.78, -2.74, 8.26], [-0.17, -2.9, 8.03], [-1.51, -2.47, 9.15], [0.56, -4.13, 9.18], [-1.46, -5.79, 9.21], [-3.9, -6.66, 9.06], [-4.33, -4.22, 9.05], [0.88, -1.7, 9.23], [-2.36, -1.34, 10.21], [-4.87, -5.57, 10.19], [-0.95, -4.41, 11.25], [-2.9, -2.76, 11.23], [-0.93, -1.12, 11.27], [-5.74, -4.39, 11.23], [-5.27, -6.93, 11.27], [-3.38, -5.26, 11.2], [-2.41, -4.15, 12.28], [-9.58, -0.0, 12.3], [0.96, -3.88, 13.33], [0.48, -1.38, 13.33], [-1.44, -3.04, 13.33], [-3.84, -3.88, 13.33], [-1.91, -5.54, 13.33], [-3.84, -7.19, 13.33], [0.0, -2.77, 14.37], [-4.8, -2.77, 14.37], [-0.96, -1.66, 15.41], [-0.48, -4.15, 15.41], [1.44, -2.5, 15.41], [-3.35, -5.81, 15.41], [-5.28, -4.15, 15.41], [-3.35, -2.5, 15.41], [-2.4, -1.38, 16.45], [-4.8, -5.54, 16.45], [-6.24, -5.26, 17.49], [-4.31, -6.92, 17.49], [0.96, -4.43, 17.49], [-1.44, -5.26, 17.49], [-1.91, -2.77, 17.49], [-3.84, -4.43, 17.49], [0.0, 0.0, 18.53], [-2.4, -4.15, 18.53], [1.44, -3.04, 19.57], [-0.48, -1.38, 19.57], [-5.75, -3.88, 19.57], [-3.35, -3.04, 19.57], [-2.88, -5.54, 19.57], [-0.96, -3.88, 19.57], [-0.0, -2.77, 20.61], [-4.78, -2.76, 20.62], [-3.86, -6.7, 21.62], [-4.26, -4.17, 21.6], [0.96, -1.66, 21.67], [-1.42, -2.5, 21.69], [0.48, -4.13, 21.68], [-1.46, -5.77, 21.64], [-4.79, -5.55, 22.63], [-2.36, -1.41, 22.76], [-5.73, -4.39, 23.6], [-5.34, -6.89, 23.71], [-3.35, -5.34, 23.67], [-1.01, -4.42, 23.8], [-2.94, -2.77, 23.8], [-0.93, -1.1, 23.83], [-7.05, -4.21, 24.8], [-2.59, -4.25, 24.86], [-1.85, -5.62, 25.81], [0.69, -2.61, 26.47], [-1.77, -3.15, 26.02], [-2.36, -6.9, 6.65], [1.33, -8.23, 7.25], [2.72, -6.01, 6.86], [-2.38, -6.89, 8.26], [2.22, -7.05, 8.03], [0.88, -6.62, 9.15], [2.95, -8.28, 9.18], [-3.86, -1.64, 9.21], [-6.3, -2.5, 9.06], [-6.73, -0.06, 9.05], [3.28, -5.86, 9.23], [0.04, -5.49, 10.21], [-7.27, -1.41, 10.19], [-3.35, -0.26, 11.25], [-0.5, -6.91, 11.23], [1.46, -5.27, 11.27], [-8.13, -0.23, 11.23], [-7.67, -2.78, 11.27], [-5.78, -1.11, 11.2], [-0.01, -8.3, 12.28], [-7.18, -4.15, 12.3], [3.35, -8.03, 13.33], [2.88, -5.54, 13.33], [0.96, -7.19, 13.33], [-1.44, -8.03, 13.33], [-4.31, -1.38, 13.33], [-6.24, -3.04, 13.33], [2.4, -6.92, 14.37], [-2.4, -6.92, 14.37], [1.44, -5.81, 15.41], [-2.88, 0.0, 15.41], [3.84, -6.65, 15.41], [-5.75, -1.66, 15.41], [-7.68, 0.0, 15.41], [-0.96, -6.65, 15.41], [0.0, -5.54, 16.45], [-7.19, -1.38, 16.45], [-8.63, -1.11, 17.49], [-6.71, -2.77, 17.49], [-1.44, -0.27, 17.49], [-3.84, -1.11, 17.49], [0.48, -6.92, 17.49], [-6.24, -0.27, 17.49], [2.4, -4.15, 18.53], [-4.8, 0.0, 18.53], [3.84, -7.19, 19.57], [1.91, -5.54, 19.57], [-3.35, -8.03, 19.57], [-0.96, -7.19, 19.57], [-5.28, -1.38, 19.57], [1.44, -8.03, 19.57], [2.38, -6.93, 20.62], [-2.39, -6.92, 20.61], [-6.22, -2.51, 21.67], [-1.89, -8.32, 21.63], [3.35, -5.8, 21.61], [0.94, -6.62, 21.67], [2.86, -8.31, 21.69], [-3.83, -1.66, 21.7], [-7.19, -1.39, 22.69], [-0.05, -5.49, 22.72], [-8.1, -0.2, 23.68], [-7.63, -2.74, 23.82], [-5.75, -1.07, 23.75], [-3.27, -0.24, 23.85], [-0.56, -6.96, 23.64], [1.4, -5.27, 23.77], [-4.68, -8.18, 24.81], [-4.76, 0.06, 24.69], [-4.75, -1.13, 25.97], [2.58, -7.91, 26.8], [0.34, -7.01, 25.89], [-1.43, -3.06, 36.48], [-2.79, -1.47, 33.58], [-1.37, -3.04, 30.5], [-3.39, -3.54, 27.95], [-8.28, -0.69, 36.48], [4.75, -7.4, 33.58], [-8.16, -0.76, 30.49], [-0.65, -1.13, 27.64], [2.0, -4.24, 36.48], [0.64, -2.65, 33.58], [1.98, -4.37, 30.36], [0.03, -4.72, 27.22], [-0.74, -6.62, 36.48], [-2.1, -5.03, 33.58], [-0.85, -6.49, 30.49], [-2.89, -6.97, 27.64], [-4.85, -1.87, 36.48], [-6.21, -0.28, 33.58], [-4.87, -1.99, 30.7], [-6.78, -2.35, 27.55], [-4.17, -5.43, 36.48], [-5.53, -3.84, 33.58], [-4.21, -5.54, 30.67], [3.52, -5.78, 27.51], [2.68, -7.8, 36.48], [1.32, -6.21, 33.58], [2.73, -7.85, 30.84], [0.64, -8.21, 28.06]], "largest_force_eV_per_A": 0.08}, "notes_on_the_results": {"warnings": ["AlF₃'s bare levels, and so the dipole, are those of its partly filled plane, and may be far from a real surface's. So may the line-up, where the crystals hardly bond.", "The joined cell has rearranged, moving an atom of F in AlF₃ by 1.5 Å and an atom of Pm in Pm by 2.2 Å, and another search could end elsewhere.", "The crystals have begun to react or mix, and the values include that. These atoms have lost at least half of their shortest bonds to their own crystal, and are bonded to the other: 2 F of AlF₃ (from Al to Pm).", "Alone, the slab of AlF₃ has rearranged, moving an atom of F by 1.6 Å. Its bare levels are that slab's, and the work is measured against it."]}, "run_times": ["structure search with the learned potential PET-MAD and D3 (172 atoms): 1,129 s on 16 vCPUs (AMD EPYC).", "r²SCAN+rVV10 potentials and edges of a bulk crystal in our DFT code (8 atoms): 9 s on 16 vCPUs (AMD EPYC).", "HSE06 band edges of a bulk crystal in our DFT code (8 atoms): 10 s on 16 vCPUs (Intel Xeon).", "r²SCAN+rVV10 relaxation of a slab in our DFT code, 8 runs (28 to 172 atoms): 224 to 1,730 s each on 16 vCPUs (Intel Xeon).", "r²SCAN+rVV10 single point of a slab in our DFT code, 5 runs (28 to 172 atoms): 56 to 784 s each on 16 vCPUs (Intel Xeon)."]}